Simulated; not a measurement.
{"formula": "FrCdCmSe3", "space_group": "Cmcm", "property": "Bader charges", "method": {"name": "r²SCAN+rVV10, with Bader's analysis of the density", "program": "our DFT code", "known_error": "In our tests on over 100 crystals, our DFT code's and VASP's mean charges of an element differed by 0.01 e in the median, and by about 0.3 e at most, in perchlorates, where our DFT code's match a calculation with all the electrons."}, "notes": ["A Bader charge is not an oxidation state: in a salt it's usually smaller, and in an alloy it also counts how the atoms share the space.", "Our own script averages the atoms' charges, and gives any maximum of the density on a bond between two like atoms of a non-metal or metalloid to those atoms.", "The values leave out spin–orbit coupling.", "The remaining notes are on the crystal's structure and ground state.", "Nearly all the compounds of Cm and Fr from which the hull is built are copies of like elements' compounds, so a missing competing phase is likelier than usual.", "The gap in r²SCAN+rVV10 is typically 20 to 30% too narrow, by our tests.", "With spin–orbit coupling a gap in r²SCAN+rVV10 is usually too narrow, so it needn't be nearer the real one than the gap without.", "r²SCAN+rVV10 can choose the wrong magnetic order, or give one to a crystal that really has none."], "caution": "The crystal's structure or ground state is in some doubt; see the notes after the results.", "values": {"mean_charges_e": {"Fr": 0.82, "Cd": 0.66, "Cm": 1.77, "Se": -1.08}, "mean_basin_volumes_Å3": {"Fr": 42.7, "Cd": 20.1, "Cm": 20.6, "Se": 37.5}}, "structure": {"cell": {"a": 4.318, "b": 16.114, "c": 11.257}, "sites": [["Fr", "4c", 0, 0.2578, 0.25], ["Cd", "4c", 0, 0.542, 0.25], ["Cm", "4a", 0, 0, 0], ["Se", "4c", 0, 0.9424, 0.25], ["Se", "8f", 0, 0.3798, 0.5476]], "relaxed_in": "r²SCAN+rVV10", "starting_structure": "a guess, made by putting other elements into another crystal's structure, with its cell estimated from like compounds, by learned potentials and a fit to DFT's volumes"}, "ground_state": {"method": "r²SCAN+rVV10", "program": "our DFT code", "energy_above_hull_meV_per_atom": 0, "magnetic_order": "antiferromagnetic"}, "notes_on_the_results": {"notes": ["The remaining notes are on the crystal's structure and ground state.", "The ground state's band edges weren't searched for again with spin–orbit coupling, so its gap with that may be too wide."]}, "run_times": {"this_property": ["Our DFT code, r²SCAN+rVV10 single point with Bader charges (24 atoms, 72 k-points, spin-polarised): 3.5 min on 16 vCPUs (Intel Xeon)."]}}